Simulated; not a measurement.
{"property": "structure and energy of a dislocation's core", "host": "AlP", "host_structure": "zinc-blende", "dislocation": "Frank partial of vacancy type", "burgers_vector": "1/3⟨111⟩, 3.16 Å long", "line": "⟨110⟩", "fault_plane": "{111}", "form": "Al core: 5/7 ring, with every atom fourfold; P core: another bonding, which relaxed from the start '5/7 ring, with every atom fourfold' (rings as seen along the line)", "series": "The Frank partial of vacancy type by host and by form, and the dislocations of AlP.", "cell": "A periodic cell of 308 atoms, 7.7 Å long along the line, has two straight dislocations of opposite sign, joined by a ribbon of intrinsic stacking fault. Each lies 16 Å from the nearest other, and the cell was strained to cancel its mean stress, except along the line. The two cores are chemically unlike, and can carry opposite charges, which shifts each one's electrostatic potential.", "method": "Plane-wave PAW DFT, at 0 K, with no vibrations or spin–orbit coupling. Every run has a cutoff of 330 eV (the middle of its fade, and below the program's default for many elements) and Gaussian smearing of 0.01 eV. r²SCAN relaxed the structures, at its own lattice. The values in HSE06 and a dielectric-dependent r²SCAN hybrid (13.6% exact exchange, which is 1/ε∞ in r²SCAN) are single points on those. Each supercell's energy follows the DFT code's search for lower electronic states, magnetic ones included. Forces are under 0.005 eV/Å on a 1×1×2 k-mesh that is shifted by a quarter step. The final energies and bands are on Γ-centred meshes, of 1×1×6 in r²SCAN, and 1×1×4 in HSE06 and the dielectric-dependent r²SCAN hybrid.", "search": "Classical potentials, fitted to other crystals of this sort or to this one, relaxed 7346 starts from elasticity, some after heating. DFT relaxed 3 of their low or well-known forms. The learned potential PET-MAD then relaxed 480 random leaps from the lowest, and DFT relaxed 3 of its other forms. Any that then split widely, glided or reacted with its partner is left out, though it may be lower. Only neutral, stoichiometric cells of this period were tried.", "definition": "Energies are for each Å of one dislocation, as the mean of the two. The excess is over the same atoms in the perfect crystal, and depends on this cell. The core's energy is that less the array's anisotropic elastic energy and the fault's, such that a lone dipole of width d along x has 2 E_core + 2 K ln(d/b) + γd. So it depends on the choice of b as the core's radius. The excess volume is the cell's over the crystal's for the same atoms, at the crystal's length along the line. Forms are compared by the core's energy, with r²SCAN's elastic and fault energies in every method.", "known_errors": "This kind of calculation missed its check against measurements. Only 4 of 11 HSE06 level depths were within a factor of 1.5 (median error 61%), and those of partials in CdTe, ZnSe and GaN, which charge each other in these cells, were 680–850% too deep. r²SCAN matched 9 of 11 imaged forms, no better than guessing, missing AlN's edge and GaN's mixed core. Two spacings in CdTe were 1% and 11% too wide. Energies and bond lengths are unchecked. For the lowest forms of 12 partials and Lomer dislocations, a cell with 1.8 times the atoms changed the core's energy by 0.005 eV/Å (2%) on average, and the array's HSE06 gap by 0.05 eV (5%). Split and metallic cores can change several times as much. In 19 random cases, twice as many leaps from another seed found a lower form twice, by up to 0.015 eV/Å (4%), and once missed the first search's, by 0.07 eV/Å (12%). In 58 tests of r²SCAN, PBEsol and RPBE on small cells, these settings gave forces within 0.5% of those at 600 eV with the default cores.", "excess_energy_eV_per_ang": {"r²SCAN": 1.28, "HSE06": 1.261, "dielectric-dependent r²SCAN hybrid": 1.317}, "agreement": "They span 0.056 eV/Å, or 4% of their mean size.", "in_r²SCAN": {"core_energy_eV_per_ang": 1.028, "elastic_energy_eV_per_ang": 0.235, "prefactor_K_eV_per_ang": 0.36, "fault_energy_mJ_per_m2": 22, "excess_volume_ang3_per_ang": 0.6, "crystal": {"lattice_ang": {"a": 5.478}, "stiffness_GPa": {"C11": 137, "C12": 67, "C44": 67}}}, "forms": {"energy_over_r²SCAN's_lowest_form_eV_per_ang": {"a bonding that the learned potential proposed": {"r²SCAN": 0.0, "HSE06": 0.0, "dielectric-dependent r²SCAN hybrid": 0.0}, "a bonding that a classical potential proposed, split or spread over 7 Å": {"r²SCAN": 0.004, "HSE06": -0.007, "dielectric-dependent r²SCAN hybrid": -0.002}, "Al core: 5/7 ring, with every atom fourfold; P core: another bonding, which relaxed from the start '5/7 ring, with every atom fourfold' (rings as seen along the line)": {"r²SCAN": 0.062, "HSE06": 0.061, "dielectric-dependent r²SCAN hybrid": 0.063}}, "agreement": "Another form is lower, by over 0.005 eV/Å, in HSE06.", "caution": "Some of these results are doubtful; see the notes after them.", "notes_on_the_results": {"caution": ["The forms' two cores ended from 21 to 25 Å apart along x. The elastic term makes up for that only roughly: one 60° core of Si differed by 0.06 eV/Å (18%) between 17 and 21 Å."]}}, "Kohn_Sham_levels": {"about": "In eV above the perfect crystal's valence edge, as the potential at the atoms farthest from the cores places it, and at the mesh's k-points. Each lowest_empty_level includes any fall that r²SCAN finds on a mesh with 3×3 points across the line, which catches valleys away from Γ. They include the shifts from the array's strain and its fault. Where has_gap is false, bands overlap or are partly filled. bands has up to four filled and four empty ones that reach into the gap (in a magnetic cell each is one spin's), each as its lowest and highest level, its filling, and at its end nearest mid-gap its shares within 2.3 bonds of the Al core and the P core (where an even spread gives 0.11).", "r²SCAN": {"crystal's_gap": 1.92, "highest_filled_level": 1.21, "lowest_empty_level": 1.45, "has_gap": true}, "HSE06": {"crystal's_gap": 2.28, "highest_filled_level": 1.33, "lowest_empty_level": 1.79, "has_gap": true, "sum_of_the_moments'_sizes_muB": 0.32, "bands": [[0.28, 0.47, 1.0, 0.01, 0.88], [0.28, 0.47, 1.0, 0.01, 0.88], [0.54, 1.31, 1.0, 0.91, 0.0], [0.54, 1.33, 1.0, 0.92, 0.0], [1.79, 2.48, 0.0, 0.92, 0.0], [1.81, 2.48, 0.0, 0.92, 0.0]]}, "dielectric-dependent r²SCAN hybrid": {"crystal's_gap": 2.58, "highest_filled_level": 1.29, "lowest_empty_level": 2.1, "has_gap": true, "sum_of_the_moments'_sizes_muB": 0.38}}, "structure_in_r²SCAN": {"about": "z is along the line, and y normal to {111}. The atoms nearest to a core are given as element, x, y and z in Å from its middle, and Löwdin charge in e (less the cell's mean). Atoms count as bonded within 1.2 times the crystal's bond, and like ones that share no unlike neighbour within 1.22 times their covalent radii's sum and 1.4 bonds (1.5 if both lack a neighbour). A core is named after the element of most of its oddly bonded atoms.", "cell_ang": [[21.4, -20.2, -2.2], [19.11, 20.2, 1.7], [0.0, 0.0, 7.75]], "Al core": {"period_ang": 3.87, "in_7.75_ang_of_line": {"rings_of_3_4_5_or_7_atoms": {"5": 4, "7": 6}, "atoms_without_their_four_usual_neighbours": {"Al bonded to 2 Al and 2 P": 4}}, "shortest_and_longest_bonds_ang": {"Al–P": [2.29, 2.58], "Al–Al": [2.6, 2.7]}, "least_and_greatest_bond_angle_deg": [79, 141], "least_and_greatest_Voronoi_volume_percent_over_the_crystal's": [-9.0, 11.2], "electron's_potential_energy_around_it_over_the_far_atoms'_eV": 0.04, "atoms": ["Al -0.79 -0.79 6.55 0.16", "Al -0.78 -0.81 2.67 0.16", "Al -1.55 0.83 4.53 0.13", "Al -1.55 0.83 0.68 0.13", "P 1.19 -1.61 7.61 -0.38", "P 1.20 -1.61 3.74 -0.38", "Al 2.15 -0.49 5.71 0.39", "Al 2.15 -0.49 1.83 0.39", "P 1.99 2.07 5.91 -0.38", "P 1.99 2.07 2.04 -0.38", "Al 1.01 3.21 0.14 0.40", "Al 1.01 3.21 4.01 0.40", "P -1.33 3.10 0.33 -0.37", "P -1.33 3.10 4.20 -0.37", "P -2.41 -2.45 6.10 -0.39", "P -2.41 -2.45 2.23 -0.39", "P -3.80 0.41 4.23 -0.38", "P -3.80 0.41 0.38 -0.38", "Al -3.62 -1.88 4.17 0.39", "Al -3.62 -1.88 0.30 0.39", "Al 1.03 -4.07 0.02 0.41", "Al 1.04 -4.07 3.89 0.41"]}, "P core": {"period_ang": 7.75, "in_7.75_ang_of_line": {"rings_of_3_4_5_or_7_atoms": {"5": 3, "7": 6}, "atoms_without_their_four_usual_neighbours": {"P bonded to 2 Al and 1 P": 2, "P bonded to 2 Al and 2 P": 2}}, "shortest_and_longest_bonds_ang": {"Al–P": [2.25, 2.53], "P–P": [2.16, 2.28]}, "least_and_greatest_bond_angle_deg": [82, 138], "least_and_greatest_Voronoi_volume_percent_over_the_crystal's": [-11.6, 11.3], "electron's_potential_energy_around_it_over_the_far_atoms'_eV": 0.05, "atoms": ["P -0.46 0.37 2.07 -0.22", "P -0.34 -0.63 6.92 0.03", "P 0.08 -1.54 1.21 -0.02", "Al 1.07 1.24 7.54 0.35", "P 0.12 -1.73 5.12 -0.31", "Al 1.23 1.35 3.43 0.38", "P 2.26 0.92 5.48 -0.40", "Al -2.50 0.26 6.13 0.41", "P 2.54 0.91 1.57 -0.38", "Al 2.38 -1.37 5.37 0.36", "Al -2.72 0.43 2.12 0.38", "Al 2.46 -1.36 1.48 0.37", "P -3.51 -0.68 4.10 -0.38", "P -2.37 2.77 5.81 -0.39", "P 0.86 3.58 7.61 -0.37", "P -3.68 -0.70 0.21 -0.39", "P 0.88 3.64 3.68 -0.38", "P -2.51 2.92 1.93 -0.39", "Al -0.14 -3.90 1.75 0.38", "Al -0.08 -3.96 5.64 0.36", "P 3.41 -2.16 3.45 -0.39", "P 3.44 -2.16 7.31 -0.39", "Al -0.31 4.12 5.67 0.40", "Al -0.37 4.16 1.78 0.40"]}}, "run_times": ["r²SCAN relaxations of a clean dipole's atoms and cell, in the DFT code, 4 runs (308 to 312 atoms): 488 to 756 s each on 16 vCPUs (AMD EPYC).", "r²SCAN band edges of a clean dipole, in the DFT code, 2 runs (308 atoms): 64 to 93 s each on 16 vCPUs (AMD EPYC).", "r²SCAN band edges of a clean dipole, in the DFT code (308 atoms): 30 s on one H100.", "r²SCAN single point of a clean dipole, with a search for lower electronic states, in the DFT code (308 atoms): 826 s on 16 vCPUs (AMD EPYC).", "HSE06 single point of a clean dipole, with a search for lower electronic states, in the DFT code (308 atoms): 53 s on one H100.", "dielectric-dependent r²SCAN hybrid single point of a clean dipole, with a search for lower electronic states, in the DFT code (308 atoms): 135 s on one H100.", "r²SCAN relaxations of the stacking fault alone, in the DFT code (12 atoms): 34 s on 8 vCPUs (AMD EPYC).", "a search for other forms of the cores, with the learned potential PET-MAD, 3 runs (308 to 312 atoms): 435 to 754 s each on 16 vCPUs (AMD EPYC, Intel Xeon).", "r²SCAN single point of the perfect supercell, with a search for lower electronic states, in the DFT code (336 atoms): 193 s on 16 vCPUs (AMD EPYC).", "HSE06 single point of the perfect supercell, with a search for lower electronic states, in the DFT code (336 atoms): 27 s on one H200.", "dielectric-dependent r²SCAN hybrid single point of the perfect supercell, with a search for lower electronic states, in the DFT code (336 atoms): 46 s on one H200."]}